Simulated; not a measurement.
{"formula": "Ba3Cu2In9", "space_group": "Immm", "property": "plasma frequency and Fermi velocity", "method": {"name": "r²SCAN", "program": "The DFT code and BoltzTraP2 26.3.1", "known_error": "In our tests on 28 metals, its plasma frequencies missed the measured ones by 13% in the median and were mostly too high, most of all in the magnets Fe and FeSn, at 1.7 and 2.6 times the measured."}, "notes": ["BoltzTraP2 interpolated the bands from 662 irreducible k-points. The sums over the Fermi surface are at 300 K, without spin–orbit coupling. The plasma frequency is Drude's, unscreened. All electrons are taken to have one mean free path λ, which isn't calculated. Correlations that make electrons heavier are left out."], "values": {"plasma_frequency_eV": 3.21, "rms_fermi_velocity_1e5_m_per_s": 5.26, "resistivity_times_mean_free_path_1e-16_ohm_m2": 27.1, "lowest_plasma_frequency_eV": 2.92, "highest_plasma_frequency_eV": 3.42, "resistivity_times_mean_free_path_along_best_axis_1e-16_ohm_m2": 23.3, "resistivity_times_mean_free_path_along_worst_axis_1e-16_ohm_m2": 31.6}, "structure": {"cell": {"a": 4.935, "b": 11.103, "c": 14.036}, "sites": [["Ba", "2a", 0, 0, 0], ["Ba", "4i", 0, 0, 0.3103], ["Cu", "4h", 0, 0.2213, 0.5], ["In", "2d", 0.5, 0, 0.5], ["In", "8l", 0, 0.2817, 0.1302], ["In", "8l", 0, 0.3618, 0.3425]], "relaxed_in": "r²SCAN", "starting_structure": "a guess, made by putting other elements into a known structure and scaling its cell"}, "ground_state": {"method": "r²SCAN", "program": "dft", "energy_above_hull_meV_per_atom": 107, "magnetic_order": "none"}, "notes_on_the_results": {"notes": ["The plasma frequency is 3.42 eV along a, 3.26 along c and 2.92 along b, with a root mean square of 3.21. On their own k-mesh, these sums have 0.39 states per eV and atom at the Fermi level.", "The resistivity times λ is 23.3 × 10⁻¹⁶ Ω m² along a, 27.6 along c and 31.6 along b, with a harmonic mean of 27.1."]}, "run_times": {"this_property": ["r²SCAN single point with band energies, 7 runs (14 atoms, 135 k-points): from 14 s (bands at 54 k-points) to 69 s (bands at 320 k-points) on 16 vCPUs (AMD EPYC), summing to 4.9 min.", "BoltzTraP2, band interpolation and Boltzmann transport, 4 runs (14 atoms, 7 bands): from 3 s (114 irreducible k-points) to 7 s (662 irreducible k-points) on 4 vCPUs (AMD EPYC), summing to 18 s.", "Together these used 79 vCPU-minutes."]}}